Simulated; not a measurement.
{"reaction": "SiF4 + Al(N(CH3)2)3 → SiF3N(CH3)2 + Al(N(CH3)2)2F", "what": "Exchange of ligands in the gas: F on Si changes places with N(CH3)2 on the Al of Al(N(CH3)2)3.", "about": "One reaction of two uncharged molecules in the gas. The first is a precursor for atomic layer or chemical vapour deposition, a fragment of one or the product of its earlier exchanges, and the other a co-reactant, etchant, by-product or radical that it may meet. Such reactions run where doses overlap, and are only analogues of those on a surface. The reaction was listed by rule, so the same pair may react faster in another way, and its molecules may never have been made. Each is taken as a monomer, though some, such as BH3 and many of Al's, dimerise. Formulas show which atoms are joined, and no multiple bonds.", "method": {"program": "PySCF 2.15.1, in Gaussian basis sets with density fitting. Elements beyond Kr have scalar-relativistic core potentials, and lighter ones no relativity.", "search": "The learned potential OrbMol-v2 searched each molecule's shapes, conformers and spins. It sought the path from random guesses with the bonds half made, and by drawing the free molecules together, and followed each saddle down on both sides. Isomers of one complex are taken to interconvert freely.", "structures": "The lowest few forms of each molecule and the lowest path's saddles were relaxed in ωB97X-D3(BJ), in def2-TZVP with def2-SVP on C and H. So were that path's intermediates, and the reactants' complex and the deepest one where the potential binds them by over 34 kJ/mol, in one whole spin. That functional also gave the harmonic vibrations (by finite differences), the dipoles, the Mayer bond orders and the Hirshfeld charges, whose free atoms are spherical, spin-restricted Hartree–Fock ones.", "energies": "Single points on those structures in def2-TZVPD, with no counterpoise correction. ωB97M-V is the main method, and each molecule has the spin that is lowest in it. Open shells are unrestricted, and so is a singlet saddle, pair's complex or molecule with a partly filled d shell, where ωB97X-D3(BJ) finds that lower. Those states were tested for stability only in that functional, from which the others start. The d⁰ molecules of Cr, Ru and Os were tested too, unless a doubt says otherwise, but are taken as open shells only where all four functionals prefer that by 8 kJ/mol or more, since exact exchange favours it. Other singlet molecules are restricted and untested. r²SCAN has no exact exchange, and usually puts barriers too low. Spin–orbit coupling is left out, but for the levels of free O, OH and halogen atoms, which are from separate first-order PBE0 runs in our DFT code.", "thermal_terms": "Ideal gases at 1 bar, of rigid rotors with unscaled harmonic vibrations, each in one conformer. The entropy of modes under about 100 cm⁻¹ is damped by Grimme's formula. All the methods share these terms.", "rates": "Transition-state theory from the free reactants over each saddle, with Eckart's tunnelling. That is in series with their meeting, as hard spheres 5 Å across, and with the products' parting, by detailed balance with such a meeting (or for a single product, with its falling apart at kT/h). They're forward rates, in the limit of high pressure, with any complex in a steady state. An error of 10 kJ/mol changes one eightfold at 300 °C. The shared entropies' error can be tenfold too, and isn't in the spread."}, "known_errors": ["Against measurements on small molecules, ωB97M-V missed three of our five marks. Its reaction enthalpies are off by 7 kJ/mol on average (8%) in 27 cases with no transition metal, which passed, and by 20 (24%) in 14 with one, which missed. Its 16 rates of abstraction are off threefold on average, which passed. Its 12 other rates are off twentyfold, and their changes between like cases by 106%, which missed. The worst are its only two of transition metals: Ti(NMe2)4 with NH3 is ten million times too slow, for no known reason, and Fe(CO)4 with H2, which changes spin, 20,000 times too fast. Its 20 activation energies are off by 7 kJ/mol (42%), which missed. In that order CCSD(T), which lacks that Ti case, is off by 6%, 16%, elevenfold, eightfold and 21%. Four more cases have no calculated rate. Nearly all the rates are of silanes and germanes, and none is of Mo, W, Ru, Rh or Ir, nor of an exchange between centres, a silylation, an addition to an oxo or a transfer of O.", "In 47 random cases with a rate, most of them small, a separate search from other random starts gave one over ten times higher in 1 (2%), by 300,000 times, and over ten times lower in 2.", "DFT refines only the potential's lowest saddle for a stage, unless that fails. "], "molecules": {"SiF4": {"spin": "singlet", "reacting_bonds": ["Si–F 1.57 Å, order 1.20"], "charges_e": ["Si +0.69"], "dipole_D": 0.0, "symmetry_number": 12}, "Al(N(CH3)2)3": {"spin": "singlet", "reacting_bonds": ["Al–N 1.78 Å, order 1.11"], "charges_e": ["Al +0.58"], "dipole_D": 0.0, "symmetry_number": 6}, "SiF3N(CH3)2": {"spin": "singlet", "reacting_bonds": ["Si–N 1.67 Å, order 1.26"], "charges_e": ["Si +0.60"], "dipole_D": 2.97, "symmetry_number": 2}, "Al(N(CH3)2)2F": {"spin": "singlet", "reacting_bonds": ["Al–F 1.66 Å, order 1.05"], "charges_e": ["Al +0.64"], "dipole_D": 2.02, "symmetry_number": 2}}, "reaction_enthalpy_at_298_K_kJ_mol": {"ωB97M-V": -40.1, "PW6B95-D3(BJ)": -39.6, "PBE0-D3(BJ)": -40.2, "r²SCAN-D4": -37.1, "range": "3.1 kJ/mol, 8% of their mean size", "signs": "agree"}, "of_which_zero_point_kJ_mol": 0.9, "reaction_entropy_at_298_K_J_mol_K": 38.4, "ωB97M-V_reaction_free_energy_at_1_bar_kJ_mol": {"100 °C": -54.3, "200 °C": -57.9, "300 °C": -61.5, "400 °C": -65.0}, "paths": [{"whole_spin": "singlet", "tries": 100, "path": "The lowest found. A lower one may exist.", "stages": [{"no_barrier": "On the potential the free reactants can fall together into the products' complex with no barrier. ωB97X-D3(BJ) single points at 19 places on that approach, from +3 to -136 kJ/mol over those molecules in their lowest spins, show none over 4 kJ/mol, though one between two of them wouldn't show, and that functional and basis tend to bind more than ωB97M-V does."}], "lowest_complexes_found": [{"what": "the products' complex", "enthalpy_over_the_free_reactants_at_298_K_kJ_mol": {"ωB97M-V": -154.9, "PW6B95-D3(BJ)": -150.4, "PBE0-D3(BJ)": -150.3, "r²SCAN-D4": -151.3, "range": "4.6 kJ/mol, 3% of their mean size", "signs": "agree"}, "entropy_at_298_K_J_mol_K": -186.6, "parting": ["Si–F 3.62 Å, order 0.00", "Al–N 1.95 Å, order 0.63"], "forming": ["Si–N 1.85 Å, order 0.82", "Al–F 1.67 Å, order 1.09"], "other_bonds_between_the_two": ["Si–N 1.99 Å, order 0.72"], "charge_on_the_first_reactants_atoms_e": -0.41}]}], "rates": {"no_saddle": "The methods enter only by the reaction's free energy, so their agreement says nothing of the rate's error.", "°C": [100, 200, 300, 400], "log10_rate_constant_cm3_per_molecule_and_s": {"hard spheres": [-9.6, -9.5, -9.5, -9.4]}, "ωB97M-V_log10_chance_per_collision": [0.0, 0.0, 0.0, 0.0], "ωB97M-V_limited_at_300_°C_by": "the reactants' meeting, so this is only a ceiling, and the need to line up can make the real rate far lower"}, "run_times": ["search over shapes, conformers and spins, with the learned potential OrbMol-v2, 3 runs (5 to 20 atoms): 18 to 49 s each on 4 vCPUs (AMD EPYC, Intel Xeon).", "ωB97X-D3(BJ) relaxations and vibrations, and single points in four functionals, in PySCF, 3 runs (5 to 20 atoms): 58 to 693 s each on 8 vCPUs (AMD EPYC, Intel Xeon).", "search over shapes, conformers and spins, with the learned potential OrbMol-v2 (28 atoms): 123 s on 16 vCPUs (AMD EPYC).", "ωB97X-D3(BJ) relaxations and vibrations, and single points in four functionals, in PySCF (28 atoms): 1,302 s on 16 vCPUs (AMD EPYC).", "search for a reaction's path, with the learned potential OrbMol-v2 (33 atoms): 2,159 s on 16 vCPUs (AMD EPYC).", "ωB97X-D3(BJ) single points along a path, in PySCF (33 atoms): 1,059 s on 32 vCPUs (AMD EPYC).", "ωB97X-D3(BJ) relaxation of a complex, its vibrations, and single points in four functionals, in PySCF (33 atoms): 2,559 s on 32 vCPUs (AMD EPYC)."]}